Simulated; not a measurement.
{"formula": "FrIn4Br5", "space_group": "C2/m", "property": "Bader charges", "method": {"name": "r²SCAN+rVV10, with Bader's analysis of the density", "program": "our DFT code", "known_error": "In our tests on over 100 crystals, our DFT code's and VASP's mean charges of an element differed by 0.01 e in the median, and by about 0.3 e at most, in perchlorates, where our DFT code's match a calculation with all the electrons."}, "notes": ["A Bader charge is not an oxidation state: in a salt it's usually smaller, and in an alloy it also counts how the atoms share the space.", "Our own script averages the atoms' charges, and gives any maximum of the density on a bond between two like atoms of a non-metal or metalloid to those atoms.", "The values leave out spin–orbit coupling.", "The remaining notes are on the crystal's structure and ground state.", "Nearly all the compounds of Fr from which the hull is built are copies of like elements' compounds, so a missing competing phase is likelier than usual.", "The gap of a halide in r²SCAN+rVV10 is typically 25 to 35% too narrow, by our tests."], "structure": {"cell": {"a": 15.393, "b": 4.795, "c": 11.69, "beta": 119.18}, "sites": [["Fr", "2a", 0, 0, 0], ["In", "4i", 0.2015, 0, 0.7875], ["In", "4i", 0.4036, 0, 0.5987], ["Br", "2c", 0, 0, 0.5], ["Br", "4i", 0.2087, 0, 0.3302], ["Br", "4i", 0.3781, 0, 0.1076]], "relaxed_in": "r²SCAN+rVV10", "starting_structure": "a guess, made by putting other elements into another crystal's structure, with its cell estimated from like compounds, by learned potentials and a fit to DFT's volumes"}, "values": {"mean_charges_e": {"Fr": 0.84, "In": 0.71, "Br": -0.74}, "mean_basin_volumes_Å3": {"Fr": 44.6, "In": 32.3, "Br": 40.4}}, "ground_state": {"method": "r²SCAN+rVV10", "program": "our DFT code", "energy_above_hull_meV_per_atom": 88, "magnetic_order": "none"}, "run_times": {"this_property": ["Our DFT code, r²SCAN+rVV10 single point with Bader charges (10 atoms, 108 k-points): 23 s on 16 vCPUs (Intel Xeon)."]}}